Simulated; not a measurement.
{"formula": "Bi3AlMo2O12", "space_group": "C2/c", "property": "elastic stiffness", "method": {"name": "r²SCAN, from the stresses under strains of about 1% with the atoms relaxed, at 0 K", "program": "dft", "known_error": "In our tests of r²SCAN on semiconductors and insulators without moments, the bulk modulus was typically 6% from the measured one (167 crystals), and the shear modulus 4%, mostly too high (57)."}, "notes": ["The constants are the independent ones, in Voigt's notation, with x along a and y in the plane of a and b.", "The first three moduli are a polycrystal's, as Hill's means of Reuss's and Voigt's bounds, and they give the sound speeds and the Debye temperature. The hydrostatic bulk modulus is a single crystal's, in the limit of zero pressure. The minimum conductivity is Cahill's estimate of what vibrations alone would carry in the same solid fully disordered, at high temperature, and isn't the crystal's.", "An elastically stable crystal can still have unstable vibrations.", "The values leave out spin–orbit coupling.", "The remaining notes are on the crystal's structure and ground state.", "With spin–orbit coupling a gap in r²SCAN is usually too narrow, so it needn't be nearer the real one than the gap without."], "caution": "The crystal's structure or ground state is in some doubt; see the notes after the results.", "values": {"bulk_modulus_GPa": 85.3, "shear_modulus_GPa": 41.6, "young_modulus_GPa": 107, "poisson_ratio": 0.29, "elastically_stable": true, "elastic_constants_GPa": {"C11": 176, "C12": 47.7, "C13": 54.5, "C22": 121, "C23": 51.6, "C33": 177, "C44": 41.5, "C55": 32.3, "C66": 37.2, "C15": -16.0, "C25": 1.8, "C35": 10.5, "C46": -1.4}, "density_g_per_cm3": 7.06, "hydrostatic_bulk_modulus_GPa": 83.8, "bulk_modulus_bounds_GPa": [83.8, 86.8], "shear_modulus_bounds_GPa": [39.7, 43.5], "universal_anisotropy_index": 0.51, "bulk_over_shear_modulus": 2.05, "young_moduli_along_x_y_z_GPa": [138, 99.3, 141], "linear_compressibilities_along_x_y_z_per_TPa": [3.24, 5.72, 2.97], "longitudinal_sound_speed_km_per_s": 4.47, "transverse_sound_speed_km_per_s": 2.43, "mean_sound_speed_km_per_s": 2.71, "debye_temperature_K": 338, "minimum_lattice_thermal_conductivity_W_per_m_K": 0.91}, "structure": {"cell": {"a": 16.849, "b": 11.672, "c": 5.211, "beta": 107.73}, "sites": [["Bi", "4e", 0, 0.1527, 0.25], ["Bi", "8f", 0.1467, 0.3887, 0.3993], ["Al", "4e", 0, 0.6252, 0.25], ["Mo", "8f", 0.1702, 0.1278, 0.9278], ["O", "8f", 0.0461, 0.2965, 0.535], ["O", "8f", 0.0833, 0.4524, 0.9801], ["O", "8f", 0.0926, 0.0471, 0.6964], ["O", "8f", 0.1169, 0.2072, 0.1269], ["O", "8f", 0.2173, 0.2132, 0.7387], ["O", "8f", 0.2493, 0.0413, 0.1463]], "relaxed_in": "r²SCAN", "starting_structure": "a guess, made by putting other elements into another crystal's structure, and relaxing or resizing it with learned potentials"}, "ground_state": {"method": "r²SCAN", "program": "dft", "energy_above_hull_meV_per_atom": 1, "magnetic_order": "none"}, "notes_on_the_results": {"notes": ["The remaining notes are on the crystal's structure and ground state.", "The ground state's band edges weren't searched for again with spin–orbit coupling, so its gap with that may be too wide.", "Without spin–orbit coupling, a wide gap in r²SCAN of an oxide of Bi is typically within about 10% of the measured edge of absorption."]}, "run_times": {"this_property": ["r²SCAN relaxation in a fixed cell for the elastic constants, 9 runs (36 atoms, 40 k-points): from 24 s (4 steps) to 1.7 min (6 steps) on 16 vCPUs (AMD EPYC), summing to 7.2 min."]}}